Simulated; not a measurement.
{"series": "Local modes of Be_Ga–S_As(0) across hosts", "what_changes": "the host", "about": "These values are gathered from the members' own records, and the series may have further members that aren't given here. A pair of members is compared in the methods that have both. The methods disagree on it if two put it in opposite orders, each by more than any stated margin, and it's otherwise too close to tell if one is within that margin. Signs are counted likewise. A percentage is null where the mean size is within the margin. Agreement between methods doesn't show that they're right.", "quantities": [{"quantity": "the harmonic wavenumber of the highest local vibrational mode of the defect's light atoms and their neighbours, in cm⁻¹", "methods_and_checks": ["Plane-wave PAW DFT in VASP, by finite displacements, in cells of 64 to 224 sites. Each method relaxes the defect itself, on one fixed lattice. A mode counts as local only outside the host's phonon bands, so a defect with none may still vibrate faster than one whose mode lies in a gap between them. Another method's value is for the mode that is highest in r²SCAN, though it may not be that method's own highest. It's r²SCAN's value times their ratio, which may be from a smaller cell or fewer k-points. A small v is a vacancy. For modes of heavier atoms, r²SCAN passed a check against 45 measured lines in semiconductors, with none in an oxide. It found no mode for one. Its harmonic values of the rest were 2.0% off on average and 9% at worst, and its changes between defects in one host were 8% off, with the right sign in 269 of the 270 that were over 3%. HSE06 was about 2% off, and PBEsol and RPBE 3 to 4% too low."], "members": [{"member": "In₀.₅Ga₀.₅As, with In and Ga in alternate (001) planes (the real alloy is mostly random)", "note": "In r²SCAN it lies 63% above the host's phonon bands. The light atom with the largest share is Be (93%), which is nearest to S at 2.32 Å and As at 2.33 Å.", "r²SCAN": 437.0, "HSE06": 469.0, "PBEsol": 460.0, "RPBE": 451.0}, {"member": "zinc-blende GaAs", "note": "In r²SCAN it lies 66% above the host's phonon bands. The light atom with the largest share is Be (93%), which is nearest to S at 2.30 Å and As at 2.30 Å.", "r²SCAN": 473.0, "HSE06": 484.0, "PBEsol": 473.0, "RPBE": 497.0}], "agreement": {"margin": 10.0, "all methods": {"on_each_member's_sign": {"agree": 2, "disagree": 0}, "on_each_pair's_order": {"agree": 1, "disagree": 0}}, "HSE06 against r²SCAN": {"on_each_member's_sign": {"agree": 2, "disagree": 0}, "on_each_pair's_order": {"agree": 1, "disagree": 0}, "mean_difference": 21.5, "mean_absolute_difference_as_percent_of_the_mean_size": 4.7, "mean_absolute_difference_in_changes_between_members_as_percent_of_their_mean_size": 58.3}, "PBEsol against r²SCAN": {"on_each_member's_sign": {"agree": 2, "disagree": 0}, "on_each_pair's_order": {"agree": 1, "disagree": 0}, "mean_difference": 11.5, "mean_absolute_difference_as_percent_of_the_mean_size": 2.5, "mean_absolute_difference_in_changes_between_members_as_percent_of_their_mean_size": 63.9}, "RPBE against r²SCAN": {"on_each_member's_sign": {"agree": 2, "disagree": 0}, "on_each_pair's_order": {"agree": 1, "disagree": 0}, "mean_difference": 19.0, "mean_absolute_difference_as_percent_of_the_mean_size": 4.2, "mean_absolute_difference_in_changes_between_members_as_percent_of_their_mean_size": 27.8}}}]}